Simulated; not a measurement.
{"material": "LuAlSi", "structure_type": "space group Cmcm", "space_group": "Cmcm (63)", "method": "Plane-wave PAW DFT, on a perfect, fully ordered crystal. r²SCAN, PBEsol and RPBE each relaxed it at 0 K within its space group, and searched its primitive cell for a lower electronic or magnetic state. Each keeps its own lattice. The main method is r²SCAN, whose lattice and moments any further method takes, with no such search. Spin–orbit coupling is left out unless it's named. The values are thermal means at 295 K over the interpolated bands' Fermi surface, of both spins. ρλ is the resistivity times the mean free path if every state has the same path, and at equal specularity and reflection a lower one usually means that walls and grain boundaries cost less. Its mean is that of the mean conductivity. The ballistic conductance is per area of the named plane. Sheets are counted in the double-zone scheme where the space group sticks bands together. These values have no lab check of their own.", "conventional_cell_by_method": {"r²SCAN": {"a_A": 3.9441, "b_A": 9.9928, "c_A": 5.5839}, "PBEsol": {"a_A": 3.942, "b_A": 9.881, "c_A": 5.5557}, "RPBE": {"a_A": 3.9989, "b_A": 10.1195, "c_A": 5.6556}}, "primitive_cell_in_r²SCAN": {"vectors_A": [[1.972, -4.9964, 0.0], [1.972, 4.9964, 0.0], [0.0, 0.0, 5.5839]], "fractional_sites": [["Lu", 0.6949, 0.3051, 0.25], ["Lu", 0.3051, 0.6949, 0.75], ["Al", 0.0, 0.0, 0.0], ["Al", 0.0, 0.0, 0.5], ["Si", 0.3981, 0.6019, 0.25], ["Si", 0.6019, 0.3981, 0.75]]}, "by_method": {"r²SCAN": {"rho_lambda_1e-16_ohm_m2": {"along a": 12.5, "along b": 30.3, "along c": 20.5, "mean": 18.6}, "ballistic_conductance_1e15_S_m2": {"(001)": 0.372, "(100)": 0.528, "(010)": 0.288, "(110)": 0.501, "(101)": 0.472, "(011)": 0.365, "(111)": 0.456, "mean over all planes": 0.404}, "area_of_both_spins_per_A2": 16.5, "mean_speed_1e5_m_s": 7.77, "states_per_eV_and_atom": 0.262}, "PBEsol": {"rho_lambda_1e-16_ohm_m2": {"along a": 12.5, "along b": 28.4, "along c": 20.4, "mean": 18.3}, "ballistic_conductance_1e15_S_m2": {"(001)": 0.376, "(100)": 0.535, "(010)": 0.301, "(110)": 0.507, "(101)": 0.477, "(011)": 0.371, "(111)": 0.46, "mean over all planes": 0.411}, "area_of_both_spins_per_A2": 16.8, "mean_speed_1e5_m_s": 7.17, "states_per_eV_and_atom": 0.284}, "RPBE": {"rho_lambda_1e-16_ohm_m2": {"along a": 12.6, "along b": 29.7, "along c": 21.3, "mean": 18.7}, "ballistic_conductance_1e15_S_m2": {"(001)": 0.363, "(100)": 0.527, "(010)": 0.29, "(110)": 0.5, "(101)": 0.468, "(011)": 0.358, "(111)": 0.452, "mean over all planes": 0.4}, "area_of_both_spins_per_A2": 16.3, "mean_speed_1e5_m_s": 7.27, "states_per_eV_and_atom": 0.291}, "r²SCAN with spin–orbit coupling": {"rho_lambda_1e-16_ohm_m2": {"along a": 12.6, "along b": 30.4, "along c": 20.8, "mean": 18.7}, "ballistic_conductance_1e15_S_m2": {"(001)": 0.367, "(100)": 0.526, "(010)": 0.286, "(110)": 0.499, "(101)": 0.47, "(011)": 0.361, "(111)": 0.453, "mean over all planes": 0.401}, "area_of_both_spins_per_A2": 16.4, "mean_speed_1e5_m_s": 7.71, "states_per_eV_and_atom": 0.262}, "LAK": {"rho_lambda_1e-16_ohm_m2": {"along a": 12.4, "along b": 30.4, "along c": 20.6, "mean": 18.5}, "ballistic_conductance_1e15_S_m2": {"(001)": 0.371, "(100)": 0.531, "(010)": 0.288, "(110)": 0.504, "(101)": 0.474, "(011)": 0.363, "(111)": 0.458, "mean over all planes": 0.405}, "area_of_both_spins_per_A2": 16.5, "mean_speed_1e5_m_s": 8.06, "states_per_eV_and_atom": 0.252}, "TASK": {"rho_lambda_1e-16_ohm_m2": {"along a": 12.9, "along b": 32.3, "along c": 20.5, "mean": 19.1}, "ballistic_conductance_1e15_S_m2": {"(001)": 0.367, "(100)": 0.513, "(010)": 0.275, "(110)": 0.487, "(101)": 0.462, "(011)": 0.357, "(111)": 0.446, "mean over all planes": 0.394}, "area_of_both_spins_per_A2": 16.0, "mean_speed_1e5_m_s": 8.47, "states_per_eV_and_atom": 0.233}, "HSE06": {"rho_lambda_1e-16_ohm_m2": {"along a": 12.5, "along b": 30.0, "along c": 21.1, "mean": 18.7}, "ballistic_conductance_1e15_S_m2": {"(001)": 0.363, "(100)": 0.527, "(010)": 0.289, "(110)": 0.5, "(101)": 0.471, "(011)": 0.358, "(111)": 0.455, "mean over all planes": 0.402}, "area_of_both_spins_per_A2": 16.4, "mean_speed_1e5_m_s": 8.73, "states_per_eV_and_atom": 0.23}}, "mean_rho_lambda": {"range_across_methods_as_percent_of_their_mean": 4.3, "over_copper's_in_the_same_functional": {"r²SCAN": 2.82, "PBEsol": 2.8, "RPBE": 2.71, "r²SCAN with spin–orbit coupling": 2.84, "LAK": 2.81, "TASK": 2.9, "HSE06": 2.84}}, "sheets_in_r²SCAN_at_0_K_with_at_least_1_percent_of_the_area": [{"copies": 1, "form": "open", "percent_of_the_area": 57.0, "mean_speed_1e5_m_s": 6.88}, {"copies": 1, "form": "open", "percent_of_the_area": 43.0, "mean_speed_1e5_m_s": 8.88}], "percent_of_the_projected_states_within_0.1_eV_of_the_Fermi_level_in_r²SCAN": {"Lu s": 1, "Lu p": 1, "Lu d": 48, "Al s": 6, "Al p": 11, "Al d": 2, "Si s": 3, "Si p": 26, "Si d": 1}, "run_times": ["r²SCAN relaxation of the crystal, with a search for lower electronic states, in the DFT code (6 atoms): 143 s on 32 vCPUs (AMD EPYC 9755).", "PBEsol relaxation of the crystal, with a search for lower electronic states, in the DFT code (6 atoms): 166 s on 32 vCPUs (Intel Xeon).", "RPBE relaxation of the crystal, with a search for lower electronic states, in the DFT code (6 atoms): 72 s on 32 vCPUs (AMD EPYC).", "r²SCAN Fermi surface, in the DFT code (6 atoms): 42 s on 16 vCPUs (AMD EPYC 9755).", "PBEsol Fermi surface, in the DFT code (6 atoms): 20 s on 16 vCPUs (AMD EPYC 9755).", "RPBE Fermi surface, in the DFT code (6 atoms): 20 s on 16 vCPUs (AMD EPYC 9755).", "r²SCAN with spin–orbit coupling Fermi surface, in the DFT code (6 atoms): 98 s on 16 vCPUs (AMD EPYC 9755).", "LAK Fermi surface, in the DFT code (6 atoms): 16 s on 16 vCPUs (AMD EPYC 9R45).", "TASK Fermi surface, in the DFT code (6 atoms): 31 s on 16 vCPUs (Intel Xeon 6975P-C).", "HSE06 Fermi surface, in the DFT code (6 atoms): 54 s on 16 vCPUs (Intel Xeon 6975P-C)."]}